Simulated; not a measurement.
{"property": "ideal shear strength", "host": "TiAl", "host_structure": "L1₀", "load": "shear on (1 1 1) along [1 1 -2]", "series": ["Ideal strengths of L1₀ TiAl", "The ideal strength of L1₀ crystals in shear on (1 1 1) along [1 1 -2]"], "definition": "The crystal's (1 1 1) planes, whose normal is z, are sheared evenly towards [1 1 -2], which is x, with its atoms and the other five stresses relaxed. The ideal strength is the first peak of the true stress against the engineering strain, along a path that keeps the cell's periodicity and the symmetry that the load leaves. It is an upper bound for a crystal with no defects, and real ones usually fail far below it.", "method": "r²SCAN, PBEsol and RPBE each relaxed the crystal and followed its own path, in VASP 6.6.1 (a patched build), in a cell of 2 atoms with 4,500 k-points and Methfessel–Paxton smearing of 0.2 eV. All values are from plane waves to 600 eV and the PAW datasets Ti_sv_GW and Al. Stresses were corrected for the basis's Pulay stress. An optimiser of ours relaxed whatever the load's symmetry leaves free, until what was left should change the stress by about 1% or 0.02 GPa, though a point, even the peak, can be some 6% high where the crystal is about to give way. The highest point was then nudged, within that symmetry, and relaxed again more tightly. A fall of under 2% or 0.12 GPa isn't counted as a peak. The peak is the highest calculated point, so its strain can be off by half a step, and its stress can be about 2% low. The runs had no spin. r²SCAN's path was tested near its highest stress, and further back if it was unstable there. The test took the phonons by finite displacements (Phonopy), at the 16 wavevectors of a supercell of 32 atoms with 128 k-points, and long waves in every direction from the elastic constants under that stress. It misses instabilities at other wavevectors, and any that has healed by that strain. Wavevectors are in the conventional cell's reciprocal vectors. There is no spin–orbit coupling, zero-point motion or temperature.", "known_errors": "On the cases calculated so far, the main method missed its check against published measurements, most of them taken from abstracts or at second hand: a crystal's lowest limit in shear differed from the stress at an indenter's first pop-in by 38% (1.9 GPa) at the median of 22 crystals, and was the higher in 12, and the order was right in 83% of the pairs whose measurements differ by over 30%. In a sample of cases, a finer k-mesh with less smearing moved most peaks by under 1%, but several metals' by up to 7%. Where a curve pauses, the mesh can also decide whether that pause counts as the first peak, and so change the value severalfold. Single points in a second code, our DFT code, on the same structures gave most peak stresses within 2%, and all over 1 GPa within 6%. A metal's first slope is less certain than its peak. ", "doubts": ["Some of these results are doubtful; see the notes after them."], "peak_stress_GPa": {"r2SCAN": 5.85, "PBEsol": 5.71, "RPBE": 5.35}, "agreement": "The methods span 0.5 GPa, or 9% of their mean size.", "strain_at_the_peak_percent": {"r2SCAN": 21.0, "PBEsol": 21.0, "RPBE": 21.0}, "how_the_path_ends": {"r2SCAN, PBEsol and RPBE": "The stress passes through a smooth peak."}, "earlier_instability": "In r²SCAN the path becomes unstable at about 13.4% strain and 4.92 GPa, which is 84% of its highest stress, by a soft phonon at q = (0.5, 0.5, 0.5). Beyond that the crystal would leave this path. It may fail there, or turn into a less symmetric form that carries more, which wasn't followed.", "peak_stress_over_modulus_under_this_load_r2SCAN": 0.1, "unstrained_crystal": {"space_group": "P4/mmm (123)", "conventional_cell_to_which_the_indices_refer": {"r2SCAN": {"a_ang": 3.975, "c_ang": 4.062}, "PBEsol": {"a_ang": 3.955, "c_ang": 4.04}, "RPBE": {"a_ang": 4.024, "c_ang": 4.104}}, "modulus_under_this_load_from_the_elastic_constants_r2SCAN_GPa": 58, "the_same_from_a_parabola_through_the_path's_first_three_points_r2SCAN_GPa": 59, "structure_r2SCAN": {"cell_ang": [[0.0, -2.811, 0.0], [1.6, 0.0, 2.311], [-3.34, 0.0, 2.311]], "atoms_ang": ["Ti 0.000 0.000 0.000", "Al -0.870 -1.405 2.311"]}}, "path_r2SCAN": {"columns": ["strain_percent", "stress_GPa", "energy_meV_per_atom", "volume_change_percent", "strain_along_z_percent", "the_Ti–Ti_bond_that_stretches_most_ang"], "rows": ["0.0 | 0.0 | 0.0 | 0.0 | 0.0 | 2.811", "1.4 | 0.8 | 0.5 | 0.0 | 0.1 | 2.829", "3.5 | 1.89 | 3.4 | 0.0 | 0.2 | 2.856", "7.0 | 3.22 | 12.6 | -0.1 | 0.4 | 2.901", "10.5 | 4.2 | 25.7 | -0.1 | 0.6 | 2.948", "14.0 | 5.07 | 42.2 | -0.1 | 0.8 | 2.997", "17.5 | 5.65 | 61.3 | -0.1 | 1.1 | 3.048", "21.0 | 5.85 | 81.8 | -0.1 | 1.3 | 3.099", "22.8 | 5.72 | 92.2 | -0.1 | 1.4 | 3.124", "24.5 | 5.4 | 102.2 | -0.1 | 1.4 | 3.147"]}, "tests_of_stability_r2SCAN": {"columns": ["strain_percent", "lowest_phonon", "stiffness_of_the_softest_long_wave_GPa"], "rows": ["10.5 | 2.46 THz at q = (0.5, 0.5, 0.5) | 26.8", "14.0 | 1.11i THz at q = (0.5, 0.5, 0.5) | 21.0", "17.5 | 2.82i THz at q = (0.5, 0.5, 0.5) | 12.0"]}, "path_PBEsol_strain_percent_and_stress_GPa": "0.0 0.0; 1.4 0.69; 3.5 1.6; 7.0 2.79; 10.5 3.84; 14.0 4.75; 17.5 5.4; 21.0 5.71; 24.5 5.52", "path_RPBE_strain_percent_and_stress_GPa": "0.0 0.0; 1.4 0.7; 3.5 1.65; 7.0 2.82; 10.5 3.75; 14.0 4.55; 17.5 5.11; 21.0 5.35; 22.8 5.29; 24.5 5.11", "at_the_highest_stress_r2SCAN": {"space_group": "P2/m (10)", "stresses_xx_yy_zz_yz_xz_xy_GPa_tension_positive": [0.0, 0.0, 0.0, 0.0, 5.85, 0.0], "bonds_in_the_cell_with_their_lengths_unstrained_and_here_ang": ["1 Ti–Ti: 2.81 to 3.10", "1 Al–Al: 2.81 to 3.10", "1 Ti–Ti: 2.81 to 2.87", "1 Al–Al: 2.81 to 2.87", "4 Ti–Al: 2.84 to 2.78", "4 Ti–Al: 2.84 to 2.77"], "structure": {"cell_ang": [[0.0, -2.872, 0.0], [2.03, 0.0, 2.341], [-2.74, 0.0, 2.341]], "atoms_ang": ["Ti 0.000 0.000 0.000", "Al -0.355 -1.436 2.341"]}}, "notes_on_the_results": {"doubts": ["At the highest stress, r²SCAN has a state with moments of up to 0.23 μB that is 1.0 meV an atom lower. On the same structure its stress is about 5.73 GPa, against 5.85 without spin."]}, "run_times": ["r²SCAN relaxation of the crystal, in VASP (2 atoms): 382 s on 16 vCPUs (AMD EPYC).", "r²SCAN relaxations along the path, in VASP, 2 runs (2 atoms): 361 to 1,330 s each on 16 vCPUs (AMD EPYC).", "r²SCAN single point at the peak, and a trial of moments, in VASP (2 atoms): 384 s on 16 vCPUs (Intel Xeon).", "r²SCAN phonons and stiffness of the unstrained crystal, in VASP (32 atoms): 2,165 s on 32 vCPUs (AMD EPYC).", "r²SCAN phonons and stiffness of the strained crystal, in VASP, 3 runs (32 atoms): 5,787 to 6,568 s each on 32 vCPUs (AMD EPYC, Intel Xeon).", "PBEsol relaxation of the crystal, in VASP (2 atoms): 45 s on 16 vCPUs (AMD EPYC).", "PBEsol relaxations along the path, in VASP (2 atoms): 581 s on 16 vCPUs (AMD EPYC).", "RPBE relaxation of the crystal, in VASP (2 atoms): 51 s on 16 vCPUs (AMD EPYC).", "RPBE relaxations along the path, in VASP (2 atoms): 642 s on 16 vCPUs (AMD EPYC)."]}